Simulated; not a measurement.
{"property": "structure and energy of a dislocation's core", "host": "BAs", "host_structure": "zinc-blende", "dislocation": "Frank partial of interstitial type", "burgers_vector": "1/3⟨111⟩, 2.76 Å long", "line": "⟨110⟩", "fault_plane": "{111}", "form": "B core: a bonding that a classical potential proposed; As core: 5/7 ring, with every atom fourfold (rings as seen along the line)", "series": "The Frank partial of interstitial type by host and by form, and the dislocations of BAs.", "cell": "A periodic cell of 312 atoms, 6.8 Å long along the line, has two straight dislocations of opposite sign, joined by a ribbon of extrinsic stacking fault. Each lies 17 Å from the nearest other, and the cell was strained to cancel its mean stress, except along the line. The two cores are chemically unlike, and can carry opposite charges, which shifts each one's electrostatic potential.", "method": "Plane-wave PAW DFT, at 0 K, with no vibrations or spin–orbit coupling. Every run has a cutoff of 330 eV (the middle of its fade, and below the program's default for many elements), with the DFT code's larger frozen core for As, and Gaussian smearing of 0.01 eV. r²SCAN relaxed the structures, at its own lattice. The values in HSE06 and a dielectric-dependent r²SCAN hybrid (10.7% exact exchange, which is 1/ε∞ in r²SCAN) are single points on those. Each supercell's energy follows the DFT code's search for lower electronic states, magnetic ones included. Forces are under 0.005 eV/Å on a 1×1×2 k-mesh that is shifted by a quarter step. The final energies and bands are on Γ-centred meshes, of 1×1×6 in r²SCAN, and 1×1×4 in HSE06 and the dielectric-dependent r²SCAN hybrid.", "search": "Classical potentials, fitted to other crystals of this sort or to this one, relaxed 7854 starts from elasticity, some after heating. DFT relaxed 3 of their low or well-known forms. The learned potential PET-MAD then relaxed 480 random leaps from the lowest, and DFT relaxed 5 of its other forms. Only neutral, stoichiometric cells of this period were tried.", "definition": "Energies are for each Å of one dislocation, as the mean of the two. The excess is over the same atoms in the perfect crystal, and depends on this cell. The core's energy is that less the array's anisotropic elastic energy and the fault's, such that a lone dipole of width d along x has 2 E_core + 2 K ln(d/b) + γd. So it depends on the choice of b as the core's radius. The excess volume is the cell's over the crystal's for the same atoms, at the crystal's length along the line. Forms are compared by the core's energy, with r²SCAN's elastic and fault energies in every method.", "known_errors": "This kind of calculation missed its check against measurements. Only 4 of 11 HSE06 level depths were within a factor of 1.5 (median error 61%), and those of partials in CdTe, ZnSe and GaN, which charge each other in these cells, were 680–850% too deep. r²SCAN matched 9 of 11 imaged forms, no better than guessing, missing AlN's edge and GaN's mixed core. Two spacings in CdTe were 1% and 11% too wide. Energies and bond lengths are unchecked. For the lowest forms of 12 partials and Lomer dislocations, a cell with 1.8 times the atoms changed the core's energy by 0.005 eV/Å (2%) on average, and the array's HSE06 gap by 0.05 eV (5%). Split and metallic cores can change several times as much. In 19 random cases, twice as many leaps from another seed found a lower form twice, by up to 0.015 eV/Å (4%), and once missed the first search's, by 0.07 eV/Å (12%). In 58 tests of r²SCAN, PBEsol and RPBE on small cells, these settings gave forces within 0.5% of those at 600 eV with the default cores.", "excess_energy_eV_per_ang": {"r²SCAN": 1.917, "HSE06": 1.964, "dielectric-dependent r²SCAN hybrid": 1.985}, "agreement": "They span 0.068 eV/Å, or 3% of their mean size.", "in_r²SCAN": {"core_energy_eV_per_ang": 1.488, "elastic_energy_eV_per_ang": 0.409, "prefactor_K_eV_per_ang": 0.612, "fault_energy_mJ_per_m2": 37, "excess_volume_ang3_per_ang": 2.7, "crystal": {"lattice_ang": {"a": 4.785}, "stiffness_GPa": {"C11": 289, "C12": 66, "C44": 157}}}, "forms": {"energy_over_r²SCAN's_lowest_form_eV_per_ang": {"B core: a bonding that the learned potential proposed; As core: 5/7 ring, with every atom fourfold (rings as seen along the line)": {"r²SCAN": 0.0, "HSE06": 0.0, "dielectric-dependent r²SCAN hybrid": 0.0}, "B core: a bonding that a classical potential proposed; As core: 5/7 ring, with every atom fourfold (rings as seen along the line)": {"r²SCAN": 0.004, "HSE06": 0.003, "dielectric-dependent r²SCAN hybrid": 0.001}, "5/7 ring, with every atom fourfold (rings as seen along the line)": {"r²SCAN": 0.04, "HSE06": 0.046, "dielectric-dependent r²SCAN hybrid": 0.043}}, "agreement": "No method puts another form more than 0.005 eV/Å below r²SCAN's lowest."}, "Kohn_Sham_levels": {"about": "In eV above the perfect crystal's valence edge, as the potential at the atoms farthest from the cores places it, and at the mesh's k-points. Each lowest_empty_level includes any fall that r²SCAN finds on a mesh with 3×3 points across the line, which catches valleys away from Γ. They include the shifts from the array's strain and its fault. Where has_gap is false, bands overlap or are partly filled. bands has up to four filled and four empty ones that reach into the gap (in a magnetic cell each is one spin's), each as its lowest and highest level, its filling, and at its end nearest mid-gap its shares within 2.3 bonds of the B core and the As core (where an even spread gives 0.11).", "r²SCAN": {"crystal's_gap": 1.4, "highest_filled_level": 0.72, "lowest_empty_level": 0.86, "has_gap": true}, "HSE06": {"crystal's_gap": 1.84, "highest_filled_level": 0.91, "lowest_empty_level": 1.25, "has_gap": true, "sum_of_the_moments'_sizes_muB": 0.49, "bands": [[-0.52, 0.1, 1.0, 0.13, 0.11], [-0.52, 0.1, 1.0, 0.13, 0.12], [0.15, 0.9, 1.0, 0.0, 0.86], [0.15, 0.91, 1.0, 0.0, 0.86], [1.25, 1.51, 0.0, 0.0, 0.85], [1.26, 1.51, 0.0, 0.0, 0.85], [1.34, 1.69, 0.0, 0.81, 0.01], [1.34, 1.69, 0.0, 0.81, 0.01]]}, "dielectric-dependent r²SCAN hybrid": {"crystal's_gap": 1.9, "highest_filled_level": 0.79, "lowest_empty_level": 1.33, "has_gap": true, "sum_of_the_moments'_sizes_muB": 0.54}}, "structure_in_r²SCAN": {"about": "z is along the line, and y normal to {111}. The atoms nearest to a core are given as element, x, y and z in Å from its middle, and Löwdin charge in e (less the cell's mean). Atoms count as bonded within 1.2 times the crystal's bond, and like ones that share no unlike neighbour within 1.22 times their covalent radii's sum and 1.4 bonds (1.5 if both lack a neighbour). A core is named after the element of most of its oddly bonded atoms.", "cell_ang": [[17.67, -17.93, 0.0], [17.85, 17.93, -0.04], [0.0, 0.0, 6.77]], "B core": {"period_ang": 6.77, "in_6.77_ang_of_line": {"rings_of_3_4_5_or_7_atoms": {"3": 1, "5": 4, "7": 7}, "atoms_without_their_four_usual_neighbours": {"As bonded to 3 B": 1, "B bonded to 1 As and 3 B": 1, "B bonded to 2 As and 1 B": 1, "B bonded to 2 As and 2 B": 2}}, "shortest_and_longest_bonds_ang": {"B–As": [1.93, 2.37], "B–B": [1.58, 2.03]}, "least_and_greatest_bond_angle_deg": [49, 160], "least_and_greatest_Voronoi_volume_percent_over_the_crystal's": [-22.5, 20.1], "electron's_potential_energy_around_it_over_the_far_atoms'_eV": 0.06, "atoms": ["B 0.05 0.03 3.13 -0.11", "B -0.37 -0.41 1.19 -0.29", "B 0.02 0.82 4.61 -0.38", "B 0.22 0.97 1.71 -0.49", "As 1.03 -1.72 0.26 0.56", "As -1.94 -0.69 5.02 0.40", "As 1.14 -1.72 3.48 0.59", "As 1.99 0.66 5.17 0.65", "As 2.20 0.69 1.78 0.71", "B 2.03 -1.29 5.26 -0.63", "As -2.23 -0.96 1.57 0.54", "B 2.23 -1.28 1.82 -0.64", "As -0.14 2.86 4.99 0.58", "As -0.08 2.94 1.67 0.63", "B -3.00 -0.02 3.32 -0.49", "B -3.07 -0.01 6.67 -0.49", "B 2.93 1.39 0.04 -0.65", "B 2.97 1.37 3.50 -0.66", "B -1.12 3.35 6.72 -0.54", "B -1.15 3.45 3.33 -0.56", "B -2.02 -3.06 5.06 -0.51", "As -3.00 2.24 6.75 0.51", "As -2.99 2.26 3.33 0.50", "B -2.14 -3.14 1.67 -0.54", "B 0.85 -3.73 3.40 -0.59", "B 0.86 -3.73 0.09 -0.60"]}, "As core": {"period_ang": 3.38, "in_6.77_ang_of_line": {"rings_of_3_4_5_or_7_atoms": {"5": 4, "7": 6}, "atoms_without_their_four_usual_neighbours": {"As bonded to 2 As and 2 B": 4}}, "shortest_and_longest_bonds_ang": {"B–As": [1.97, 2.36], "As–As": [2.38, 2.56]}, "least_and_greatest_bond_angle_deg": [81, 141], "least_and_greatest_Voronoi_volume_percent_over_the_crystal's": [-12.8, 18.7], "electron's_potential_energy_around_it_over_the_far_atoms'_eV": 0.04, "atoms": ["As -1.04 0.81 3.66 0.31", "As -1.04 0.81 0.28 0.31", "B 0.72 1.29 4.86 -0.56", "B 0.73 1.29 1.48 -0.56", "As 1.69 0.39 3.20 0.49", "As 1.69 0.39 6.58 0.49", "As -1.83 -0.80 1.84 0.35", "As -1.84 -0.80 5.23 0.35", "B 1.51 -1.96 6.69 -0.50", "B 1.51 -1.96 3.31 -0.50", "B -1.51 -2.77 1.66 -0.60", "B -1.51 -2.77 5.04 -0.60", "As -0.41 -3.16 6.73 0.55", "As -0.40 -3.16 3.35 0.55", "B -2.72 2.02 3.54 -0.64", "B -2.72 2.02 0.16 -0.64", "As 0.64 3.43 4.99 0.55", "As 0.64 3.43 1.61 0.55", "As 2.52 -2.62 1.62 0.55", "As 2.52 -2.62 5.01 0.55", "B -3.76 -0.42 1.78 -0.67", "B -3.77 -0.42 5.17 -0.67", "B 3.68 1.02 3.26 -0.57", "B 3.68 1.02 6.65 -0.57"]}}, "run_times": ["r²SCAN relaxations of a clean dipole's atoms and cell, in the DFT code, 6 runs (312 atoms): 719 to 1,178 s each on 8 vCPUs (AMD EPYC).", "r²SCAN band edges of a clean dipole, in the DFT code, 2 runs (312 atoms): 37 to 45 s each on 16 vCPUs (AMD EPYC).", "r²SCAN band edges of a clean dipole, in the DFT code (312 atoms): 21 s on one H100.", "r²SCAN single point of a clean dipole, with a search for lower electronic states, in the DFT code (312 atoms): 564 s on 16 vCPUs (AMD EPYC).", "HSE06 single point of a clean dipole, with a search for lower electronic states, in the DFT code (312 atoms): 50 s on one H200.", "dielectric-dependent r²SCAN hybrid single point of a clean dipole, with a search for lower electronic states, in the DFT code (312 atoms): 68 s on one H100.", "r²SCAN relaxations of the stacking fault alone, in the DFT code (14 atoms): 28 s on 8 vCPUs (AMD EPYC).", "a search for other forms of the cores, with the learned potential PET-MAD, 3 runs (312 atoms): 327 to 904 s each on 16 vCPUs (AMD EPYC, Intel Xeon).", "r²SCAN single point of the perfect supercell, with a search for lower electronic states, in the DFT code (288 atoms): 108 s on 16 vCPUs (AMD EPYC).", "HSE06 single point of the perfect supercell, with a search for lower electronic states, in the DFT code (288 atoms): 19 s on one H100.", "dielectric-dependent r²SCAN hybrid single point of the perfect supercell, with a search for lower electronic states, in the DFT code (288 atoms): 28 s on one H200."]}